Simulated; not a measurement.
{"reaction": "BBr3 + SiH3 → BBr2 + SiH3Br", "what": "Abstraction in the gas: SiH3 takes Br from B.", "about": "One reaction of two uncharged molecules in the gas. The first is a precursor for atomic layer or chemical vapour deposition, a fragment of one or the product of its earlier exchanges, and the other a co-reactant, etchant, by-product or radical that it may meet. Such reactions run where doses overlap, and are only analogues of those on a surface. The reaction was listed by rule, so the same pair may react faster in another way, and its molecules may never have been made. Each is taken as a monomer, though some, such as BH3 and many of Al's, dimerise. Formulas show which atoms are joined, and no multiple bonds.", "method": {"program": "PySCF 2.15.1, in Gaussian basis sets with density fitting. Elements beyond Kr have scalar-relativistic core potentials, and lighter ones no relativity.", "search": "The learned potential OrbMol-v2 searched each molecule's shapes, conformers and spins. It sought the path from random guesses with the bonds half made, and by drawing the free molecules together, and followed each saddle down on both sides. Isomers of one complex are taken to interconvert freely.", "structures": "The lowest few forms of each molecule and the lowest path's saddles were relaxed in ωB97X-D3(BJ), in def2-TZVP with def2-SVP on C and H. So were that path's intermediates, and the reactants' complex and the deepest one where the potential binds them by over 34 kJ/mol, in one whole spin. That functional also gave the harmonic vibrations (by finite differences), the dipoles, the Mayer bond orders and the Hirshfeld charges, whose free atoms are spherical, spin-restricted Hartree–Fock ones.", "energies": "Single points on those structures in def2-TZVPD, with no counterpoise correction. ωB97M-V is the main method, and each molecule has the spin that is lowest in it. Open shells are unrestricted, and so is a singlet saddle, pair's complex or molecule with a partly filled d shell, where ωB97X-D3(BJ) finds that lower. Those states were tested for stability only in that functional, from which the others start. The d⁰ molecules of Cr, Ru and Os were tested too, unless a doubt says otherwise, but are taken as open shells only where all four functionals prefer that by 8 kJ/mol or more, since exact exchange favours it. Other singlet molecules are restricted and untested. r²SCAN has no exact exchange, and usually puts barriers too low. Spin–orbit coupling is left out, but for the levels of free O, OH and halogen atoms, which are from separate first-order PBE0 runs in our DFT code.", "CCSD(T)": "On restricted Hartree–Fock orbitals with a frozen core, in def2-TZVPP, plus MP2's change on going to def2-QZVPP. It isn't extrapolated to a complete basis. Transition metals' outer s and p shells, and the d shells of Ga to Br and In to I, are correlated in these valence bases with no counterpoise correction, which overbinds their saddles and complexes (by up to 26 kJ/mol, or 39%, in a few tests in MP2).", "thermal_terms": "Ideal gases at 1 bar, of rigid rotors with unscaled harmonic vibrations, each in one conformer. The entropy of modes under about 100 cm⁻¹ is damped by Grimme's formula. All the methods share these terms.", "rates": "Transition-state theory from the free reactants over each saddle, with Eckart's tunnelling. That is in series with their meeting, as hard spheres 5 Å across, and with the products' parting, by detailed balance with such a meeting (or for a single product, with its falling apart at kT/h). They're forward rates, in the limit of high pressure, with any complex in a steady state. An error of 10 kJ/mol changes one eightfold at 300 °C. The shared entropies' error can be tenfold too, and isn't in the spread."}, "known_errors": ["Against measurements on small molecules, ωB97M-V missed three of our five marks. Its reaction enthalpies are off by 7 kJ/mol on average (8%) in 27 cases with no transition metal, which passed, and by 20 (24%) in 14 with one, which missed. Its 16 rates of abstraction are off threefold on average, which passed. Its 12 other rates are off twentyfold, and their changes between like cases by 106%, which missed. The worst are its only two of transition metals: Ti(NMe2)4 with NH3 is ten million times too slow, for no known reason, and Fe(CO)4 with H2, which changes spin, 20,000 times too fast. Its 20 activation energies are off by 7 kJ/mol (42%), which missed. In that order CCSD(T), which lacks that Ti case, is off by 6%, 16%, elevenfold, eightfold and 21%. Four more cases have no calculated rate. Nearly all the rates are of silanes and germanes, and none is of Mo, W, Ru, Rh or Ir, nor of an exchange between centres, a silylation, an addition to an oxo or a transfer of O.", "In 47 random cases with a rate, most of them small, a separate search from other random starts gave one over ten times higher in 1 (2%), by 300,000 times, and over ten times lower in 2.", "DFT refines only the potential's lowest saddle for a stage, unless that fails. "], "molecules": {"BBr3": {"spin": "singlet", "reacting_bonds": ["B–Br 1.89 Å, order 1.38"], "charges_e": ["B +0.09"], "dipole_D": 0.0, "symmetry_number": 6}, "SiH3": {"spin": "doublet", "dipole_D": 0.01, "symmetry_number": 3}, "BBr2": {"spin": "doublet", "dipole_D": 0.39, "symmetry_number": 2}, "SiH3Br": {"spin": "singlet", "reacting_bonds": ["Si–Br 2.21 Å, order 1.13"], "charges_e": ["Si +0.31"], "dipole_D": 1.37, "symmetry_number": 3}}, "reaction_enthalpy_at_298_K_kJ_mol": {"ωB97M-V": 30.3, "PW6B95-D3(BJ)": 25.8, "PBE0-D3(BJ)": 29.7, "r²SCAN-D4": 24.8, "CCSD(T)": 29.0, "range": "5.5 kJ/mol, 20% of their mean size", "signs": "agree"}, "of_which_zero_point_kJ_mol": 5.7, "reaction_entropy_at_298_K_J_mol_K": 15.0, "ωB97M-V_reaction_free_energy_at_1_bar_kJ_mol": {"100 °C": 24.7, "200 °C": 23.2, "300 °C": 21.9, "400 °C": 20.5}, "paths": [{"whole_spin": "doublet", "tries": 240, "path": "The lowest found. A lower one may exist.", "stages": [{"saddle_between": "the reactants' complex and the products' complex, by descents in DFT", "imaginary_mode_cm-1": "162i", "enthalpy_over_the_free_reactants_at_298_K_kJ_mol": {"ωB97M-V": 28.2, "PW6B95-D3(BJ)": 16.5, "PBE0-D3(BJ)": 14.7, "r²SCAN-D4": 14.6, "CCSD(T)": 30.6, "range": "16.0 kJ/mol, 76% of their mean size", "signs": "agree"}, "of_which_zero_point_kJ_mol": 8.7, "entropy_at_298_K_J_mol_K": -145.3, "parting": ["B–Br 2.53 Å, order 0.34"], "forming": ["Si–Br 2.27 Å, order 0.97"], "other_bonds_between_the_two": ["B–Si 2.56 Å, order 0.31"], "charge_on_the_first_reactants_atoms_e": -0.07, "spin_on_them": 0.8, "structure_Å": "Br 0.00 0.00 0.00; B 0.16 1.88 -0.11; Br 0.35 2.85 -1.73; Br -1.77 2.89 1.16; Si 0.28 3.20 2.08; H 1.14 4.07 1.25; H -0.09 3.98 3.29; H 0.88 1.93 2.55"}], "lowest_complexes_found": [{"what": "the reactants' complex", "enthalpy_over_the_free_reactants_at_298_K_kJ_mol": {"ωB97M-V": -48.3, "PW6B95-D3(BJ)": -60.0, "PBE0-D3(BJ)": -61.8, "r²SCAN-D4": -54.2, "range": "13.5 kJ/mol, 24% of their mean size", "signs": "agree"}, "entropy_at_298_K_J_mol_K": -149.2, "parting": ["B–Br 1.94 Å, order 1.23"], "forming": ["Si–Br 3.14 Å, order 0.10"], "other_bonds_between_the_two": ["B–Si 2.18 Å, order 0.57"], "charge_on_the_first_reactants_atoms_e": -0.11, "spin_on_them": 0.65}]}], "rates": {"°C": [100, 200, 300, 400], "log10_rate_constant_cm3_per_molecule_and_s": {"ωB97M-V": [-18.0, -17.1, -16.5, -16.0], "PW6B95-D3(BJ)": [-16.4, -15.8, -15.4, -15.1], "PBE0-D3(BJ)": [-16.1, -15.6, -15.2, -14.9], "r²SCAN-D4": [-16.1, -15.6, -15.2, -14.9], "CCSD(T)": [-18.4, -17.3, -16.7, -16.2], "range": [2.3, 1.7, 1.5, 1.3]}, "ωB97M-V_log10_chance_per_collision": [-8.7, -7.8, -7.2, -6.7], "ωB97M-V_limited_at_300_°C_by": "a saddle", "ωB97M-V_tunnelling_factor_at_the_highest_saddle": [1.0, 1.0, 1.0, 1.0]}, "run_times": ["search over shapes, conformers and spins, with the learned potential OrbMol-v2, 4 runs (3 to 5 atoms): 11 to 15 s each on 4 vCPUs (AMD EPYC).", "ωB97X-D3(BJ) relaxations and vibrations, and single points in four functionals, in PySCF (4 atoms): 130 s on 8 vCPUs (AMD EPYC).", "ωB97X-D3(BJ) relaxations and vibrations, and single points in four functionals, in PySCF, 3 runs (3 to 5 atoms): 22 to 84 s each on 4 vCPUs (AMD EPYC).", "search for a reaction's path, with the learned potential OrbMol-v2, 2 runs (8 atoms): 117 to 356 s each on 16 vCPUs (AMD EPYC).", "ωB97X-D3(BJ) saddle search and vibrations, and single points in four functionals, in PySCF (8 atoms): 2,365 s on 8 vCPUs (AMD EPYC).", "ωB97X-D3(BJ) relaxation of a complex, its vibrations, and single points in four functionals, in PySCF (8 atoms): 742 s on 8 vCPUs (AMD EPYC).", "CCSD(T) in a triple-zeta basis, and MP2 in that and a quadruple-zeta one, in PySCF (8 atoms): 2,595 s on 32 vCPUs (Intel Xeon).", "CCSD(T) in a triple-zeta basis, and MP2 in that and a quadruple-zeta one, in PySCF, 2 runs (3 to 4 atoms): 186 to 262 s each on 8 vCPUs (AMD EPYC).", "CCSD(T) in a triple-zeta basis, and MP2 in that and a quadruple-zeta one, in PySCF, 2 runs (4 to 5 atoms): 16 to 31 s each on 4 vCPUs (AMD EPYC)."]}